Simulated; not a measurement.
{"material": "Fm-3m Au(110) on P4₂/mnm Bi₂MgO₆(110)", "family": "metals on semiconductors and insulators", "design": {"substrate": "Bi2MgO6", "film": "Au", "fit": 1}, "method": "One abrupt interface between two stoichiometric slabs in vacuum, at 0 K, with the film strained to the substrate. Indices are on the axes of each space group's standard setting. Each crystal was relaxed beforehand in r²SCAN+rVV10 in VASP. The learned potential PET-MAD ranked its faces and endings, and with D3 chose the arrangement, and but for magnetic metals and some other magnets set the film's thinning and inner displacements and each slab's far face, which DFT holds as they are. r²SCAN+rVV10 in our DFT code (PAW, 480 eV, dipole correction) relaxed up to 6 Å on each side of the interface, and the same atoms of each slab alone, for up to three pairs of endings. The values are those of the pair with the highest work of separation less the cost of its two cuts, which is the potential's less what the bare slabs gain in DFT. Band edges are those of the unstrained bulk crystals in HSE06, plus any spin–orbit shift from r²SCAN in VASP, lined up by the atoms' potentials in each slab's middle, and followed to the interface along any field there.", "check_against_measurements": {"summary": "The barriers were compared with published measurements on 249 pairs, whatever face was measured and with a pair's two barriers related by its measured gap, and were 0.45 eV off for electrons and 0.53 for holes (root mean square), with the largest misses on wide gaps. Their differences between two substrates under one metal beat predicting none, though for electrons only narrowly without the gaps of over 5 eV, but those between two metals on one substrate didn't: they were 0.44 eV off against 0.38, though 70% of those measured at 0.2 eV or more had the right sign. The works were compared with those of 62 pairs, mostly from liquid drops on ceramics or glass and then raised by 28% (the median by which the solid metals' calculated surface energies exceed their liquids' measured surface tensions), and were 0.76 J/m² too high on average, most of all on nitrides, SiC and diamond, and their differences were worse than predicting none (1.04 against 0.54 J/m²). The dipole is unchecked. Where two metals' barriers were calculated to differ by 0.65 eV or more, the measured difference was typically a third of that, so a ranking of metals is the calculation's, and may not hold in real contacts. The 25 electron barriers that were calculated at 0.6 eV or less, with 1.5 eV or more for holes, were 0.5 eV too low on average. About a fifth of the library was added after this comparison: most of its magnets, ordered alloys and semimetals, every crystal of over 24 atoms, and those with Pr, Nd or a noble gas. Eleven electron barriers with those metals, seven of them Cr's, were then 0.77 eV off, or 0.43 without Cr on BN, which was 2.2 eV too low. Three more were stopped unfinished.", "properties": {"electron barrier": {"bar": "missed, with an error in a change of substrate of 0.63 eV, against a bar of 0.40 and 1.31 for predicting no change", "least_change_taken_as_resolved": "0.65 eV"}, "hole barrier": {"bar": "missed, with an error in a change of substrate of 0.80 eV, against a bar of 0.40 and 1.71 for predicting no change", "least_change_taken_as_resolved": "0.8 eV"}}, "failed": {"a barrier's change between two metals on one substrate": "an error of 0.44 eV, against a bar of 0.40 and 0.38 for predicting no change", "work of separation": "an error in a change of 1.04 J/m², against a bar of 0.45 and 0.54 for predicting no change"}}, "known_limit": "Against measurements of liquid metals on crystals with a gap, this method's works of separation did worse than predicting no change. They are those of ideal, clean faces, and can be many times the measured ones, above all on diamond, SiC and nitrides.", "warnings": ["Spin–orbit coupling may close or invert Bi₂MgO₆'s gap, which these edges don't allow for, so they may be out by a few tenths of an eV.", "Nothing tests how far the two crystals would react in time, or whether this interface could be grown. Other faces, endings or oxygen contents can give very different values."], "caution": "Some of these results are doubtful; see the notes after them.", "substrate": {"formula": "Bi2MgO6", "space_group": "P4_2/mnm", "lattice_lengths_A": [4.826, 4.826, 9.764], "face": "(110)", "cells_in_the_ending": 1, "outer_planes_before_relaxing": "O₃, Bi₄Mg₂O₆ at 1.4 Å, O₃ at 2.7 Å", "on_the_relaxed_bare_face": "each element's outermost atom lies at a depth of 0.0 Å for O, 1.3 Å for Bi and 1.3 Å for Mg", "hse06_gap_eV": 1.07, "r2scan_rvv10_gap_without_spin_orbit_coupling_eV": 0.1, "spin_orbit_coupling_included": true, "bare_ionisation_energy_eV": 8.81, "bare_electron_affinity_eV": 7.74}, "film": {"formula": "Au", "space_group": "Fm-3m", "lattice_lengths_A": [4.112, 4.112, 4.112], "face": "(110)", "cells_in_the_ending": 1, "outer_planes_before_relaxing": "Au, Au at 1.5 Å, Au at 2.9 Å", "note": "The lattice lengths are the unstrained crystal's, and the bare levels the strained film's.", "bare_work_function_eV": 5.07}, "fit": "6 cells of Au(110) on 1 of Bi₂MgO₆(110), with [1-1-1] along [1-10], in 66.6 Å² and 174 atoms; the film is strained by −3.1% and −4.2% in the plane and +6.0% along its normal", "values": {"electron_barrier_eV": -0.87, "hole_barrier_eV": 1.93, "work_of_separation_J_per_m2": 1.56, "shortest_distance_across_A": 2.12, "interface_dipole_eV": -1.81}, "standard_errors": {"electron_barrier_eV": 0.87, "hole_barrier_eV": 0.87, "interface_dipole_eV": 0.87}, "definitions": {"electron_barrier_eV": "The substrate's conduction edge less the Fermi level.", "hole_barrier_eV": "The Fermi level less the substrate's valence edge.", "work_of_separation_J_per_m2": "The energy to part the interface into two relaxed slabs, with the film still strained.", "shortest_distance_across_A": "The shortest distance between an atom of the substrate and one of the film.", "interface_dipole_eV": "How far joining raises the film's levels against the substrate's, from where a common vacuum level puts them.", "standard_errors": "Rough allowances for tied endings, a field in a slab, charge in r²SCAN's bands or a semimetal's gap on the k-mesh. They aren't statistical, and leave out the method's own error."}, "search": ["the learned potential PET-MAD, with D3's dispersion, relaxed 32 placings, and has a work of separation of 1.59 J/m² for this one", "Bi₂MgO₆ ends, before relaxing and in one cell of its face, in O₃, Bi₄Mg₂O₆ at 1.4 Å, O₃ at 2.7 Å"], "other_endings": [], "bonding": "shortest distance across 2.12 Å (Au–O, the film's atom first); contacts within 1.17 times their covalent radii and 0.7 Å of both atoms' shortest: Au–O 6.0 per nm² at 2.12–2.28 Å, Au–Bi 1.5 per nm² at 2.94 Å", "structure": {"cell_A": [[6.825, 0.0, 0.0], [0.0, 9.764, 0.0], [0.0, 0.0, 50.4]], "symbols": "O O O Bi Bi Bi Bi Mg Mg O O O O O O O O O O O O Bi Bi Bi Bi Mg Mg O O O O O O O O O O O O Bi Bi Bi Bi Mg Mg O O O O O O O O O O O O Bi Bi Bi Bi Mg Mg O O O O O O O O O O O O Bi Bi Bi Bi Mg Mg O O O O O O O O O O O O Bi Bi Bi Bi Mg Mg O O O O O O O O O O O O Bi Bi Bi Bi Mg Mg O O O O O O O O O Au Au Au Au Au Au Au Au Au Au Au Au Au Au Au Au Au Au Au Au Au Au Au Au Au Au Au Au Au Au Au Au Au Au Au Au Au Au Au Au Au Au Au Au Au Au Au Au", "substrate_atoms": 126, "positions_from_the_learned_potential_A": [[3.41, 0.0, 7.37], [3.39, 3.24, 7.47], [3.41, 6.52, 7.47], [0.01, 3.23, 8.9], [6.82, 6.54, 8.9], [3.41, 8.13, 8.65], [3.42, 1.64, 8.65], [6.82, 0.0, 8.93], [3.41, 4.88, 8.65], [5.52, 4.88, 8.55], [1.31, 4.89, 8.54], [5.57, 8.17, 8.65], [1.26, 1.6, 8.66], [1.26, 8.17, 8.65], [5.57, 1.6, 8.63], [3.41, 6.51, 10.1], [3.41, 3.24, 10.11], [3.42, 9.76, 10.05], [6.82, 9.76, 10.9], [6.82, 3.29, 10.93], [6.82, 6.48, 10.93], [3.41, 3.26, 12.2], [3.41, 6.51, 12.2], [6.82, 8.14, 12.27], [0.0, 1.62, 12.27], [3.41, 9.76, 12.17], [6.82, 4.88, 12.27], [2.06, 4.88, 12.23], [4.77, 4.88, 12.23], [2.09, 8.16, 12.21], [4.74, 1.6, 12.21], [4.74, 8.16, 12.21], [2.09, 1.6, 12.21], [0.0, 6.49, 13.53], [0.0, 3.27, 13.53], [0.0, 0.0, 13.57], [3.41, 0.0, 14.28], [3.41, 3.27, 14.32], [3.41, 6.49, 14.32], [0.0, 3.25, 15.63], [0.0, 6.51, 15.63], [3.41, 8.14, 15.63], [3.41, 1.63, 15.63], [0.0, 0.0, 15.63], [3.41, 4.88, 15.63], [5.47, 4.88, 15.63], [1.35, 4.88, 15.63], [5.51, 8.15, 15.63], [1.31, 1.61, 15.63], [1.31, 8.15, 15.63], [5.51, 1.61, 15.63], [3.41, 6.49, 16.94], [3.41, 3.27, 16.94], [3.41, 0.0, 16.98], [0.0, 0.0, 17.7], [0.0, 3.27, 17.74], [0.0, 6.49, 17.74], [3.41, 3.25, 19.05], [3.41, 6.51, 19.05], [0.0, 8.14, 19.05], [0.0, 1.63, 19.05], [3.41, 0.0, 19.05], [0.0, 4.88, 19.05], [2.06, 4.88, 19.05], [4.76, 4.88, 19.05], [2.1, 8.15, 19.05], [4.72, 1.61, 19.05], [4.72, 8.15, 19.05], [2.1, 1.61, 19.05], [0.0, 6.49, 20.36], [0.0, 3.27, 20.36], [0.0, 0.0, 20.4], [3.41, 0.0, 21.11], [3.41, 3.27, 21.15], [3.41, 6.49, 21.15], [0.0, 3.25, 22.46], [0.0, 6.51, 22.46], [3.41, 8.14, 22.46], [3.41, 1.63, 22.46], [0.0, 0.0, 22.46], [3.41, 4.88, 22.46], [5.47, 4.88, 22.46], [1.35, 4.88, 22.46], [5.51, 8.15, 22.46], [1.31, 1.61, 22.46], [1.31, 8.15, 22.46], [5.51, 1.61, 22.46], [3.41, 6.49, 23.77], [3.41, 3.27, 23.77], [3.41, 0.0, 23.81], [0.0, 0.0, 24.52], [0.0, 3.27, 24.56], [0.0, 6.49, 24.56], [3.41, 3.25, 25.86], [3.41, 6.5, 25.85], [0.01, 8.14, 25.79], [0.0, 1.65, 25.89], [3.42, 9.74, 25.85], [6.82, 4.86, 25.87], [2.06, 4.88, 25.9], [4.76, 4.87, 25.93], [2.1, 8.14, 25.91], [4.73, 1.61, 25.95], [4.74, 8.13, 25.93], [2.1, 1.6, 25.93], [0.03, 6.49, 27.15], [0.02, 3.24, 27.32], [0.01, 9.72, 27.18], [3.39, 9.69, 27.95], [3.37, 3.29, 27.99], [3.38, 6.48, 27.99], [6.81, 3.14, 29.46], [0.0, 6.49, 29.16], [3.39, 8.09, 29.3], [3.4, 1.61, 29.22], [6.8, 9.71, 29.13], [3.45, 4.87, 29.31], [5.47, 4.99, 29.49], [1.38, 5.0, 29.63], [5.53, 8.12, 29.53], [1.33, 1.42, 29.47], [1.25, 8.14, 29.55], [5.48, 1.43, 29.39], [3.38, 6.5, 30.71], [3.48, 3.13, 30.67], [3.43, 9.73, 30.7], [2.18, 2.86, 43.03], [6.73, 3.68, 41.6], [2.18, 2.87, 39.99], [6.73, 3.68, 38.45], [2.18, 2.86, 36.89], [6.72, 3.67, 35.36], [2.12, 2.91, 33.78], [6.68, 3.69, 32.31], [2.18, 7.75, 43.03], [6.73, 8.56, 41.6], [2.18, 7.75, 39.99], [6.73, 8.56, 38.45], [2.18, 7.76, 36.89], [6.74, 8.57, 35.36], [2.2, 7.72, 33.78], [6.75, 8.52, 32.33], [4.45, 4.49, 43.03], [2.18, 5.31, 41.6], [4.45, 4.5, 39.99], [2.18, 5.31, 38.45], [4.45, 4.49, 36.9], [2.18, 5.31, 35.36], [4.42, 4.49, 33.85], [2.1, 5.27, 32.17], [4.45, 9.37, 43.03], [2.18, 0.42, 41.6], [4.45, 9.38, 39.99], [2.18, 0.43, 38.45], [4.45, 9.39, 36.89], [2.17, 0.43, 35.3], [4.46, 9.39, 33.76], [2.1, 0.44, 32.32], [6.73, 6.12, 43.03], [4.45, 6.93, 41.6], [6.73, 6.12, 39.99], [4.45, 6.94, 38.45], [6.73, 6.12, 36.91], [4.46, 6.95, 35.34], [6.77, 6.09, 33.82], [4.59, 6.85, 32.4], [6.73, 1.24, 43.03], [4.45, 2.05, 41.6], [6.73, 1.24, 39.99], [4.45, 2.05, 38.45], [6.73, 1.24, 36.89], [4.45, 2.04, 35.32], [6.71, 1.23, 33.71], [4.43, 2.11, 32.33]], "relaxed_positions_A": [[3.41, 0.0, 7.37], [3.39, 3.24, 7.47], [3.41, 6.52, 7.47], [0.01, 3.23, 8.9], [6.82, 6.54, 8.9], [3.41, 8.13, 8.65], [3.42, 1.64, 8.65], [6.82, 0.0, 8.93], [3.41, 4.88, 8.65], [5.52, 4.88, 8.55], [1.31, 4.89, 8.54], [5.57, 8.17, 8.65], [1.26, 1.6, 8.66], [1.26, 8.17, 8.65], [5.57, 1.6, 8.63], [3.41, 6.51, 10.1], [3.41, 3.24, 10.11], [3.42, 9.76, 10.05], [6.82, 9.76, 10.9], [6.82, 3.29, 10.93], [6.82, 6.48, 10.93], [3.41, 3.26, 12.2], [3.41, 6.51, 12.2], [6.82, 8.14, 12.27], [0.0, 1.62, 12.27], [3.41, 9.76, 12.17], [6.82, 4.88, 12.27], [2.06, 4.88, 12.23], [4.77, 4.88, 12.23], [2.09, 8.16, 12.21], [4.74, 1.6, 12.21], [4.74, 8.16, 12.21], [2.09, 1.6, 12.21], [0.0, 6.49, 13.53], [0.0, 3.27, 13.53], [0.0, 0.0, 13.57], [3.41, 0.0, 14.28], [3.41, 3.27, 14.32], [3.41, 6.49, 14.32], [0.0, 3.25, 15.63], [0.0, 6.51, 15.63], [3.41, 8.14, 15.63], [3.41, 1.63, 15.63], [0.0, 0.0, 15.63], [3.41, 4.88, 15.63], [5.47, 4.88, 15.63], [1.35, 4.88, 15.63], [5.51, 8.15, 15.63], [1.31, 1.61, 15.63], [1.31, 8.15, 15.63], [5.51, 1.61, 15.63], [3.41, 6.49, 16.94], [3.41, 3.27, 16.94], [3.41, 0.0, 16.98], [0.0, 0.0, 17.7], [0.0, 3.27, 17.74], [0.0, 6.49, 17.74], [3.41, 3.25, 19.05], [3.41, 6.51, 19.05], [0.0, 8.14, 19.05], [0.0, 1.63, 19.05], [3.41, 0.0, 19.05], [0.0, 4.88, 19.05], [2.06, 4.88, 19.05], [4.76, 4.88, 19.05], [2.1, 8.15, 19.05], [4.72, 1.61, 19.05], [4.72, 8.15, 19.05], [2.1, 1.61, 19.05], [0.0, 6.49, 20.36], [0.0, 3.27, 20.36], [0.0, 0.0, 20.4], [3.41, 0.0, 21.11], [3.41, 3.27, 21.15], [3.41, 6.49, 21.15], [0.0, 3.25, 22.46], [0.0, 6.51, 22.46], [3.41, 8.14, 22.46], [3.41, 1.63, 22.46], [0.0, 0.0, 22.46], [3.41, 4.88, 22.46], [5.47, 4.88, 22.46], [1.35, 4.88, 22.46], [5.51, 8.15, 22.46], [1.31, 1.61, 22.46], [1.31, 8.15, 22.46], [5.51, 1.61, 22.46], [3.41, 6.49, 23.77], [3.41, 3.27, 23.77], [3.41, 0.0, 23.81], [0.0, 0.0, 24.52], [0.0, 3.27, 24.56], [0.0, 6.49, 24.56], [3.41, 3.25, 25.86], [3.41, 6.5, 25.86], [0.0, 8.14, 25.79], [0.0, 1.65, 25.89], [3.41, 9.74, 25.86], [6.82, 4.85, 25.88], [2.06, 4.87, 25.89], [4.76, 4.87, 25.92], [2.1, 8.13, 25.89], [4.72, 1.61, 25.94], [4.73, 8.13, 25.9], [2.1, 1.6, 25.92], [0.02, 6.5, 27.15], [0.01, 3.23, 27.31], [0.01, 9.71, 27.19], [3.39, 9.68, 27.95], [3.38, 3.27, 27.98], [3.38, 6.48, 27.99], [6.82, 3.14, 29.45], [-0.01, 6.49, 29.17], [3.38, 8.08, 29.33], [3.4, 1.59, 29.22], [6.8, 9.7, 29.14], [3.44, 4.86, 29.32], [5.46, 4.99, 29.48], [1.38, 5.01, 29.59], [5.52, 8.12, 29.53], [1.34, 1.4, 29.44], [1.25, 8.14, 29.55], [5.47, 1.42, 29.38], [3.38, 6.49, 30.72], [3.46, 3.12, 30.65], [3.43, 9.71, 30.71], [2.18, 2.88, 43.05], [6.73, 3.69, 41.62], [2.18, 2.88, 40.0], [6.73, 3.7, 38.46], [2.19, 2.86, 36.9], [6.72, 3.68, 35.39], [2.11, 2.94, 33.78], [6.67, 3.78, 32.32], [2.18, 7.76, 43.05], [6.73, 8.58, 41.62], [2.18, 7.77, 40.0], [6.73, 8.58, 38.46], [2.18, 7.79, 36.9], [6.74, 8.6, 35.36], [2.24, 7.73, 33.78], [6.8, 8.54, 32.35], [4.45, 4.51, 43.05], [2.18, 5.32, 41.62], [4.45, 4.51, 40.0], [2.18, 5.32, 38.46], [4.45, 4.51, 36.92], [2.18, 5.33, 35.38], [4.41, 4.53, 33.87], [2.1, 5.3, 32.2], [4.45, 9.39, 43.05], [2.18, 0.44, 41.62], [4.45, 9.39, 40.0], [2.18, 0.44, 38.46], [4.44, 9.41, 36.9], [2.17, 0.46, 35.27], [4.48, 9.4, 33.74], [2.11, 0.48, 32.32], [6.73, 6.13, 43.05], [4.45, 6.95, 41.62], [6.73, 6.14, 40.0], [4.45, 6.95, 38.46], [6.73, 6.15, 36.92], [4.46, 6.99, 35.35], [6.78, 6.12, 33.88], [4.66, 6.86, 32.37], [6.73, 1.25, 43.05], [4.45, 2.07, 41.62], [6.73, 1.26, 40.0], [4.45, 2.07, 38.46], [6.73, 1.25, 36.9], [4.44, 2.05, 35.3], [6.7, 1.28, 33.7], [4.44, 2.17, 32.32]], "largest_force_eV_per_A": 0.015}, "notes_on_the_results": {"warnings": ["The Fermi level has reached r²SCAN's own conduction band, whose carriers hold it back, so the barriers are less sure. The edges are read just behind the relaxed atoms.", "A negative barrier's size isn't reliable, since the edges were corrected after the charge had settled, and the k-mesh misses the band's extremum. It means that there is little or no barrier, and that the other is about the gap."]}, "run_times": ["structure search with the learned potential PET-MAD and D3 (174 atoms): 310 s on 16 vCPUs (AMD EPYC).", "r²SCAN+rVV10 potentials and edges of a bulk crystal in our DFT code (18 atoms): 6 s on 16 vCPUs (AMD EPYC).", "HSE06 band edges of a bulk crystal in our DFT code (18 atoms): 12 s on 16 vCPUs (AMD EPYC).", "r²SCAN+rVV10 relaxation of a slab in our DFT code, 3 runs (48 to 174 atoms): 63 to 791 s each on 16 vCPUs (AMD EPYC).", "r²SCAN+rVV10 single point of a slab in our DFT code (174 atoms): 584 s on 60 vCPUs (Intel Xeon).", "r²SCAN+rVV10 single point of a slab in our DFT code, 2 runs (48 to 126 atoms): 46 to 243 s each on 16 vCPUs (AMD EPYC)."]}